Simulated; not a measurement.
{"property": "how strain changes a hop's barrier", "host": "orthorhombic Si2N2O", "formula": "Si2N2O", "defect": "an interstitial Ge", "symbol": "Ge_i", "charges": [0], "method": "Plane-wave PAW DFT, as the runs below name it.", "no_result": "The saddle search didn't converge in 20 steps: the largest force is 4.04e-02 eV/Å against 2.5e-02, and the estimated curvature -2.556 eV/Å².", "run_times": ["r²SCAN relaxation and search for lower states of the perfect supercell, in the DFT code (160 atoms): 101 s on 8 vCPUs (AMD EPYC).", "r²SCAN relaxation and search for lower states, in the DFT code (161 atoms): 201 s on 8 vCPUs (AMD EPYC).", "r²SCAN relaxations and searches for lower states under strain of the perfect supercell, in the DFT code, 3 runs (160 atoms): 156 to 574 s each on 8 vCPUs (AMD EPYC).", "r²SCAN relaxations and searches for lower states under strain, in the DFT code (161 atoms): 1,255 s on 8 vCPUs (AMD EPYC).", "r²SCAN saddle search and search for lower states, in the DFT code, 2 runs (161 atoms): 2,531 to 2,669 s each on 8 vCPUs (AMD EPYC)."]}